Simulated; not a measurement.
{"step": "AlCpCl* → AlCl* + (Cp)*", "abbreviations": {"Cp": "cyclopentadienyl, C5H5"}, "face": "D0₂₃-ZrAl₃(110)", "method": "r²SCAN+rVV10 single points in two plane-wave PAW programs, our DFT code and VASP 6.6.1 (at 600 eV, mostly on its GW or hard potentials, with real-space projectors and from a rough start in RPBE), on a saddle and the minima on its two sides, as rev-vdW-DF2 made them from a learned potential's path. They share the slab of 84 atoms, the k-mesh and the smearing. Both values are without spin, so that they can be compared. rev-vdW-DF2 found no moment at the saddle, though r²SCAN may have a lower, magnetic state. The minima needn't be the lowest states of the reactants and products, and a star marks what is adsorbed. This tests the programs, and says nothing of the functional's own error.", "bonded": {"before": "Al to 4 Al and 1 Zr; C to 1 Al; Cl to 1 Al", "top": "Al to 4 Al and 1 Zr; C to 1 Al (×2)", "after": "Al to 3 Al and 1 Zr; C to 1 Al (×2)"}, "top_above_the_minimum_before_it_eV": {"our DFT code": 0.324, "VASP": 0.321, "difference": "0.003 eV, 0.9% of their mean size"}, "top_above_the_minimum_after_it_eV": {"our DFT code": 0.1, "VASP": 0.104, "difference": "0.004 eV, 3.9% of their mean size"}, "run_times": ["r²SCAN+rVV10 single point on a slab in our DFT code, with a search for lower electronic states, 3 runs (96 atoms): 110 to 278 s each on 16 vCPUs (AMD EPYC, Intel Xeon)."]}